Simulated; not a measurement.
{"series": "A film of a wurtzite-type crystal (0001), 8 cation planes thick, at the polar bulk's lattice, between Mo(110) electrodes, polarised upwards, with one N moved from the film's outermost layer into the electrode at the bottom face", "what_changes": "the film", "about": "These values are gathered from the members' own records, and the series may have further members that aren't given here. A pair of members is compared in the methods that have both. The methods disagree on it if two put it in opposite orders, each by more than any stated margin, and it's otherwise too close to tell if one is within that margin. Signs are counted likewise. A percentage is null where the mean size is within the margin. Agreement between methods doesn't show that they're right.", "quantities": [{"quantity": "the energy to make the defect, in eV", "methods_and_checks": ["Each is a shorted, periodic stack at 0 K, relaxed in r²SCAN+rVV10 in VASP from one domain, with interfaces that the learned potential PET-MAD proposed. The other methods are single points on that structure. The electrodes are strained onto the film, by amounts and in cells that can differ between members. An alloy is one ordered arrangement. A stack with an electrode of pure Fe, Co or Ni has collinear spin, and any other has no spin, even if it's magnetic. A defect can trade electrons with the electrodes, and a charged one is then a sheet of charge, which can cost more than a dilute one would. These energies have no measured values to be checked against. Faces of nearly the same energy can have very different barriers, and the search can miss a lower one. Between HfO₂, Hf₀.₅Zr₀.₅O₂ and ZrO₂ on one electrode, beyond the usual shift between those films, 30% of the barriers differed by over 0.25 eV (14% of their mean), and the worst by 2.5 eV, which can reverse the change on switching. So such a difference may come from the face that was found, and not from the film or electrode."], "members": [{"member": "AlN", "note": "There is one in 42 Å², and the emptied site is -0.5 Å above the bottom cation plane and the atom is -3.5 Å above the bottom cation plane. Its cell has 42 Å², with an electrode strained by up to 1%. It has doubts on a distorted electrode.", "r²SCAN+rVV10": 3.23, "PBEsol": 2.55, "LDA": 2.53, "RPBE": 2.96}, {"member": "Al₀.₆₇Sc₀.₃₃N", "note": "There is one in 83 Å², and the emptied site is -0.7 Å above the bottom cation plane and the atom is -3.6 Å above the bottom cation plane. Its cell has 83 Å², with an electrode strained by up to 4%. It has doubts on a distorted electrode.", "r²SCAN+rVV10": 1.6, "PBEsol": 1.16, "LDA": 1.09, "RPBE": 1.54}], "agreement": {"margin": 0.05, "all methods": {"on_each_member's_sign": {"agree": 2, "disagree": 0}, "on_each_pair's_order": {"agree": 1, "disagree": 0}}, "PBEsol against r²SCAN+rVV10": {"on_each_member's_sign": {"agree": 2, "disagree": 0}, "on_each_pair's_order": {"agree": 1, "disagree": 0}, "mean_difference": -0.56, "mean_absolute_difference_as_percent_of_the_mean_size": 23.2, "mean_absolute_difference_in_changes_between_members_as_percent_of_their_mean_size": 14.7}, "LDA against r²SCAN+rVV10": {"on_each_member's_sign": {"agree": 2, "disagree": 0}, "on_each_pair's_order": {"agree": 1, "disagree": 0}, "mean_difference": -0.605, "mean_absolute_difference_as_percent_of_the_mean_size": 25.1, "mean_absolute_difference_in_changes_between_members_as_percent_of_their_mean_size": 11.7}, "RPBE against r²SCAN+rVV10": {"on_each_member's_sign": {"agree": 2, "disagree": 0}, "on_each_pair's_order": {"agree": 1, "disagree": 0}, "mean_difference": -0.165, "mean_absolute_difference_as_percent_of_the_mean_size": 6.8, "mean_absolute_difference_in_changes_between_members_as_percent_of_their_mean_size": 12.9}}}]}